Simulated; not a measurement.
{"material": "P6₃/mmc Na₃Sb(0001) on Pnma MoO₃(100)", "family": "junctions of semiconductors and insulators", "design": {"substrate": "MoO3", "film": "Na3Sb", "fit": 1}, "method": "One abrupt interface between two stoichiometric slabs in vacuum, at 0 K, with the film strained to the substrate. Indices are on the axes of each space group's standard setting. Each crystal was relaxed beforehand in r²SCAN+rVV10 in VASP. The learned potential PET-MAD ranked its faces and endings, and with D3 chose the arrangement, and but for magnetic metals and some other magnets set the film's thinning and inner displacements and each slab's far face, which DFT holds as they are. r²SCAN+rVV10 in our DFT code (PAW, 480 eV, dipole correction) relaxed up to 6 Å on each side of the interface, and the same atoms of each slab alone, for up to three pairs of endings. The values are those of the pair with the highest work of separation less the cost of its two cuts, which is the potential's less what the bare slabs gain in DFT. Band edges are those of the unstrained bulk crystals in HSE06, plus any spin–orbit shift from r²SCAN in VASP, lined up by the atoms' potentials in each slab's middle, and followed to the interface along any field there.", "check_against_measurements": {"summary": "The valence offsets were compared with published measurements on 103 pairs, whatever face was measured, and the conduction offsets on 40, many of them derived from measured gaps. They were 0.91 and 0.93 eV off (root mean square). Half of the valence offsets were within 0.38 eV, but 19 missed by over 1 eV, and the worst by 3.9 eV. Sorted afterwards, those with a face that is said to be made neutral by a partly filled plane, or with a warning of a field, did no better than predicting no change, and those with a gap of over 6 eV were about 1.2 eV off. The work and the dipole are unchecked. About a fifth of the library was added after this comparison: most of its magnets, ordered alloys and semimetals, every crystal of over 24 atoms, and those with Pr, Nd or a noble gas.", "properties": {"valence offset": {"bar": "missed, with a mean error in a change of 0.92 eV, against a bar of 0.35 and 1.76 for predicting no change", "least_change_taken_as_resolved": "0.95 eV"}, "conduction offset": {"bar": "missed, with a mean error in a change of 0.70 eV, against a bar of 0.35 and 1.42 for predicting no change", "least_change_taken_as_resolved": "0.95 eV"}}}, "warnings": ["Nothing tests how far the two crystals would react in time, or whether this interface could be grown. Other faces, endings or oxygen contents can give very different values."], "caution": "Some of these results are doubtful; see the notes after them.", "substrate": {"formula": "MoO3", "space_group": "Pnma", "lattice_lengths_A": [13.616, 3.687, 3.901], "face": "(100)", "cells_in_the_ending": 1, "outer_planes_before_relaxing": "O, MoO at 1.8 Å, O at 2.2 Å", "on_the_relaxed_bare_face": "each element's outermost atom lies at a depth of 0.0 Å for O and 1.7 Å for Mo", "hse06_gap_eV": 3.2, "r2scan_rvv10_gap_without_spin_orbit_coupling_eV": 2.25, "spin_orbit_coupling_included": true, "bare_ionisation_energy_eV": 9.53, "bare_electron_affinity_eV": 6.32}, "film": {"formula": "Na3Sb", "space_group": "P6_3/mmc", "lattice_lengths_A": [5.298, 5.298, 9.427], "face": "(0001)", "cells_in_the_ending": 1, "outer_planes_before_relaxing": "Na, NaSb at 1.6 Å", "on_the_relaxed_bare_face": "each element's outermost atom lies at a depth of 0.0 Å for Na and 1.4 Å for Sb", "note": "The lattice lengths are the unstrained crystal's, and the bare levels the strained film's.", "hse06_gap_eV": 0.89, "r2scan_rvv10_gap_without_spin_orbit_coupling_eV": 0.99, "spin_orbit_coupling_included": true, "bare_ionisation_energy_eV": 2.95, "bare_electron_affinity_eV": 2.06}, "fit": "3 cells of Na₃Sb(0001) on 5 of MoO₃(100), with [11-20] along [011], in 71.9 Å² and 180 atoms; the film is strained by +2.8% and −4.0% in the plane and +0.5% along its normal", "values": {"valence_offset_eV": 2.95, "conduction_offset_eV": 0.64, "work_of_separation_J_per_m2": 1.0, "shortest_distance_across_A": 2.3, "interface_dipole_eV": -3.63, "alignment": "staggered (type II), with the lower conduction edge in MoO₃ and the higher valence edge in Na₃Sb"}, "standard_errors": {"valence_offset_eV": 0.2, "conduction_offset_eV": 0.2, "interface_dipole_eV": 0.2}, "definitions": {"valence_offset_eV": "The film's valence edge less the substrate's.", "conduction_offset_eV": "The film's conduction edge less the substrate's.", "work_of_separation_J_per_m2": "The energy to part the interface into two relaxed slabs, with the film still strained.", "shortest_distance_across_A": "The shortest distance between an atom of the substrate and one of the film.", "interface_dipole_eV": "How far joining raises the film's levels against the substrate's, from where a common vacuum level puts them.", "standard_errors": "Rough allowances for tied endings, a field in a slab, charge in r²SCAN's bands or a semimetal's gap on the k-mesh. They aren't statistical, and leave out the method's own error."}, "search": ["the learned potential PET-MAD, with D3's dispersion, relaxed 32 placings, and has a work of separation of 1.17 J/m² for this one", "MoO₃ ends, before relaxing and in one cell of its face, in O, MoO at 1.8 Å, O at 2.2 Å", "Na₃Sb ends, before relaxing and in one cell of its face, in Na, NaSb at 1.6 Å"], "other_endings": [], "bonding": "shortest distance across 2.30 Å (Na–O, the film's atom first); contacts within 1.17 times their covalent radii and 0.7 Å of both atoms' shortest: Na–O 20.9 per nm² at 2.30–2.66 Å", "structure": {"cell_A": [[3.687, 3.901, 0.0], [-11.061, 7.803, 0.0], [0.0, 0.0, 57.6]], "symbols": "O Mo O O O O Mo O O Mo O O O O Mo O O Mo O O O O Mo O O Mo O O O O Mo O O Mo O O O O Mo O O Mo O O O O Mo O O Mo O O O O Mo O O Mo O O O O Mo O O Mo O O O O Mo O O Mo O O O O Mo O O Mo O O O O Mo O O Mo O O O O Mo O O Mo O O O O Mo O O Mo O O O O Mo O O Mo O O O O Mo O Na Na Sb Na Na Na Sb Na Na Na Sb Na Na Na Sb Na Na Na Sb Na Na Na Sb Na Na Na Sb Na Na Na Sb Na Na Na Sb Na Na Na Sb Na Na Na Sb Na Na Na Sb Na Na Na Sb Na Na Na Sb Na Na Na Sb Na", "substrate_atoms": 120, "positions_from_the_learned_potential_A": [[-6.45, 7.92, 7.2], [-6.45, 8.09, 8.86], [-6.46, 9.82, 9.07], [-4.61, 7.79, 9.4], [-10.14, 7.8, 11.23], [-4.61, 9.68, 11.53], [-8.3, 7.51, 11.76], [-8.3, 7.67, 13.43], [-6.45, 9.62, 14.02], [-6.45, 9.45, 15.69], [-10.14, 7.72, 15.91], [-4.61, 9.75, 16.22], [-6.45, 9.75, 18.04], [-4.61, 7.89, 18.35], [-8.3, 6.15, 18.57], [-8.3, 5.99, 20.23], [-6.45, 7.94, 20.83], [-6.46, 8.07, 22.48], [-6.46, 9.81, 22.74], [-4.59, 7.79, 23.09], [-10.18, 7.66, 25.02], [-4.52, 9.65, 25.05], [-8.28, 7.51, 25.33], [-8.26, 7.39, 27.08], [-2.77, 4.01, 7.2], [-2.77, 4.18, 8.86], [-2.77, 5.92, 9.07], [-0.93, 3.89, 9.4], [-2.77, 7.8, 11.23], [-0.93, 5.78, 11.53], [-4.61, 3.61, 11.76], [-4.61, 3.77, 13.43], [-2.77, 5.72, 14.02], [-2.77, 5.55, 15.69], [-2.77, 7.72, 15.91], [-0.92, 5.85, 16.22], [-2.77, 5.85, 18.04], [-0.92, 3.98, 18.35], [-0.92, 6.15, 18.57], [-0.92, 5.99, 20.23], [-2.77, 4.04, 20.83], [-2.75, 4.18, 22.48], [-2.74, 5.92, 22.75], [-0.92, 3.94, 23.14], [-2.76, 7.73, 25.1], [-0.83, 5.87, 25.45], [-4.56, 3.74, 25.43], [-4.58, 4.07, 27.16], [-2.77, 7.92, 7.2], [-2.77, 8.09, 8.86], [-6.46, 5.92, 9.07], [-4.61, 3.89, 9.4], [-6.46, 7.8, 11.23], [-4.61, 5.78, 11.53], [-4.61, 7.51, 11.76], [-4.61, 7.67, 13.43], [-6.45, 5.72, 14.02], [-6.45, 5.55, 15.69], [-6.45, 7.72, 15.91], [-4.61, 5.85, 16.22], [-6.45, 5.85, 18.04], [-4.61, 3.98, 18.35], [-4.61, 6.15, 18.57], [-4.61, 5.99, 20.23], [-2.77, 7.94, 20.83], [-2.75, 8.07, 22.48], [-6.44, 5.9, 22.74], [-4.58, 3.91, 23.19], [-6.51, 7.85, 24.81], [-4.7, 5.83, 25.24], [-4.63, 7.62, 25.32], [-4.93, 7.88, 27.01], [-10.14, 7.92, 7.2], [-10.14, 8.09, 8.86], [0.92, 2.02, 9.07], [-8.3, 7.79, 9.4], [0.92, 3.9, 11.23], [-8.3, 9.68, 11.53], [2.76, 3.61, 11.76], [2.77, 3.77, 13.43], [0.92, 1.82, 14.02], [0.92, 1.65, 15.69], [0.92, 3.82, 15.91], [-8.3, 9.75, 16.22], [0.92, 1.95, 18.04], [-8.3, 7.89, 18.35], [-8.3, 10.05, 18.57], [-8.3, 9.89, 20.23], [-10.14, 7.94, 20.83], [-10.15, 8.1, 22.47], [0.9, 2.04, 22.73], [-8.34, 7.81, 23.08], [0.95, 3.95, 24.8], [-8.45, 9.62, 25.4], [2.73, 3.61, 25.38], [2.66, 3.9, 27.1], [0.92, 4.01, 7.2], [0.92, 4.18, 8.86], [-2.77, 2.02, 9.07], [2.76, 3.89, 9.4], [-2.77, 3.9, 11.23], [-0.93, 1.88, 11.53], [-0.92, 3.61, 11.76], [-0.92, 3.77, 13.43], [0.92, 5.72, 14.02], [0.92, 5.55, 15.69], [-2.77, 3.82, 15.91], [-0.92, 1.95, 16.22], [-2.77, 1.95, 18.04], [2.77, 3.98, 18.35], [-0.92, 2.25, 18.57], [-0.92, 2.08, 20.23], [0.92, 4.04, 20.83], [0.92, 4.19, 22.49], [-2.74, 2.04, 22.74], [2.78, 3.88, 23.12], [-2.68, 3.97, 25.09], [-0.84, 1.9, 25.27], [-0.84, 3.66, 25.41], [-0.48, 3.82, 27.11], [-0.05, 0.55, 50.4], [-5.38, 10.03, 48.84], [-8.26, 9.11, 48.99], [-0.05, 0.54, 47.32], [-8.24, 9.21, 45.8], [-5.37, 10.08, 44.23], [-0.04, 0.59, 44.23], [-8.24, 9.21, 42.65], [-0.05, 0.54, 41.07], [-5.38, 10.07, 39.49], [-8.25, 9.16, 39.49], [-0.05, 0.54, 37.92], [-8.24, 9.21, 36.33], [-5.37, 10.08, 34.76], [-0.04, 0.59, 34.76], [-8.26, 9.19, 33.16], [-0.04, 0.5, 31.25], [-5.64, 9.63, 28.58], [-8.34, 9.29, 30.12], [0.94, 1.33, 27.44], [-1.28, 5.75, 50.4], [0.76, 3.53, 48.84], [-2.12, 2.61, 48.99], [-1.27, 5.74, 47.32], [-2.1, 2.71, 45.8], [0.77, 3.58, 44.23], [-1.27, 5.79, 44.23], [-2.1, 2.71, 42.65], [-1.28, 5.74, 41.07], [0.77, 3.57, 39.49], [-2.11, 2.66, 39.49], [-1.28, 5.74, 37.92], [-2.1, 2.71, 36.33], [0.77, 3.58, 34.76], [-1.27, 5.79, 34.76], [-2.06, 2.67, 33.18], [-1.24, 5.71, 31.46], [1.14, 3.94, 28.95], [-2.04, 2.85, 30.12], [-1.16, 5.86, 28.1], [-6.19, 7.05, 50.4], [-4.15, 4.83, 48.84], [-3.34, 7.81, 48.99], [-6.19, 7.04, 47.32], [-3.33, 7.91, 45.8], [-4.15, 4.88, 44.23], [-6.19, 7.1, 44.23], [-3.33, 7.91, 42.65], [-6.19, 7.04, 41.07], [-4.15, 4.87, 39.49], [-3.34, 7.86, 39.49], [-6.19, 7.04, 37.92], [-3.33, 7.91, 36.33], [-4.15, 4.88, 34.76], [-6.19, 7.1, 34.76], [-3.37, 7.9, 33.14], [-6.3, 7.04, 31.17], [-4.11, 4.97, 29.35], [-3.27, 7.93, 30.08], [-6.39, 5.71, 27.29]], "relaxed_positions_A": [[-6.45, 7.92, 7.2], [-6.45, 8.09, 8.86], [-6.46, 9.82, 9.07], [-4.61, 7.79, 9.4], [-10.14, 7.8, 11.23], [-4.61, 9.68, 11.53], [-8.3, 7.51, 11.76], [-8.3, 7.67, 13.43], [-6.45, 9.62, 14.02], [-6.45, 9.45, 15.69], [-10.14, 7.72, 15.91], [-4.61, 9.75, 16.22], [-6.45, 9.75, 18.04], [-4.61, 7.89, 18.35], [-8.3, 6.15, 18.57], [-8.3, 5.99, 20.23], [-6.45, 7.94, 20.83], [-6.46, 8.05, 22.49], [-6.46, 9.82, 22.71], [-4.61, 7.84, 23.09], [-10.17, 7.69, 24.87], [-4.52, 9.71, 25.11], [-8.31, 7.61, 25.33], [-8.38, 7.49, 27.07], [-2.77, 4.01, 7.2], [-2.77, 4.18, 8.86], [-2.77, 5.92, 9.07], [-0.93, 3.89, 9.4], [-2.77, 7.8, 11.23], [-0.93, 5.78, 11.53], [-4.61, 3.61, 11.76], [-4.61, 3.77, 13.43], [-2.77, 5.72, 14.02], [-2.77, 5.55, 15.69], [-2.77, 7.72, 15.91], [-0.92, 5.85, 16.22], [-2.77, 5.85, 18.04], [-0.92, 3.98, 18.35], [-0.92, 6.15, 18.57], [-0.92, 5.99, 20.23], [-2.77, 4.04, 20.83], [-2.75, 4.15, 22.49], [-2.75, 5.94, 22.72], [-0.91, 4.01, 23.13], [-2.75, 7.75, 24.94], [-0.88, 5.89, 25.45], [-4.58, 3.8, 25.39], [-4.62, 4.11, 27.12], [-2.77, 7.92, 7.2], [-2.77, 8.09, 8.86], [-6.46, 5.92, 9.07], [-4.61, 3.89, 9.4], [-6.46, 7.8, 11.23], [-4.61, 5.78, 11.53], [-4.61, 7.51, 11.76], [-4.61, 7.67, 13.43], [-6.45, 5.72, 14.02], [-6.45, 5.55, 15.69], [-6.45, 7.72, 15.91], [-4.61, 5.85, 16.22], [-6.45, 5.85, 18.04], [-4.61, 3.98, 18.35], [-4.61, 6.15, 18.57], [-4.61, 5.99, 20.23], [-2.77, 7.94, 20.83], [-2.75, 8.04, 22.49], [-6.45, 5.91, 22.72], [-4.58, 3.97, 23.16], [-6.5, 7.84, 24.83], [-4.67, 5.88, 25.25], [-4.63, 7.69, 25.31], [-4.86, 7.91, 27.02], [-10.14, 7.92, 7.2], [-10.14, 8.09, 8.86], [0.92, 2.02, 9.07], [-8.3, 7.79, 9.4], [0.92, 3.9, 11.23], [-8.3, 9.68, 11.53], [2.76, 3.61, 11.76], [2.77, 3.77, 13.43], [0.92, 1.82, 14.02], [0.92, 1.65, 15.69], [0.92, 3.82, 15.91], [-8.3, 9.75, 16.22], [0.92, 1.95, 18.04], [-8.3, 7.89, 18.35], [-8.3, 10.05, 18.57], [-8.3, 9.89, 20.23], [-10.14, 7.94, 20.83], [-10.15, 8.07, 22.49], [0.9, 2.03, 22.72], [-8.32, 7.86, 23.08], [0.95, 3.93, 24.8], [-8.42, 9.68, 25.41], [2.75, 3.71, 25.36], [2.77, 3.95, 27.08], [0.92, 4.01, 7.2], [0.92, 4.18, 8.86], [-2.77, 2.02, 9.07], [2.76, 3.89, 9.4], [-2.77, 3.9, 11.23], [-0.93, 1.88, 11.53], [-0.92, 3.61, 11.76], [-0.92, 3.77, 13.43], [0.92, 5.72, 14.02], [0.92, 5.55, 15.69], [-2.77, 3.82, 15.91], [-0.92, 1.95, 16.22], [-2.77, 1.95, 18.04], [2.77, 3.98, 18.35], [-0.92, 2.25, 18.57], [-0.92, 2.08, 20.23], [0.92, 4.04, 20.83], [0.92, 4.18, 22.49], [-2.73, 2.06, 22.71], [2.77, 3.93, 23.1], [-2.71, 3.92, 24.98], [-0.85, 1.94, 25.26], [-0.86, 3.73, 25.4], [-0.53, 3.85, 27.1], [-0.07, 0.63, 50.45], [-5.4, 10.12, 48.88], [-8.28, 9.2, 49.03], [-0.07, 0.63, 47.37], [-8.26, 9.3, 45.85], [-5.4, 10.17, 44.28], [-0.06, 0.68, 44.27], [-8.27, 9.3, 42.7], [-0.07, 0.63, 41.11], [-5.4, 10.16, 39.54], [-8.27, 9.24, 39.54], [-0.07, 0.63, 37.96], [-8.26, 9.3, 36.38], [-5.4, 10.17, 34.8], [-0.06, 0.68, 34.8], [-8.29, 9.27, 33.23], [-0.12, 0.56, 31.45], [-5.72, 9.69, 28.51], [-8.48, 9.39, 30.18], [0.96, 1.47, 27.4], [-1.3, 5.83, 50.45], [0.74, 3.62, 48.88], [-2.14, 2.7, 49.03], [-1.3, 5.83, 47.37], [-2.12, 2.8, 45.85], [0.75, 3.67, 44.28], [-1.29, 5.88, 44.27], [-2.12, 2.79, 42.7], [-1.3, 5.83, 41.11], [0.75, 3.65, 39.54], [-2.13, 2.74, 39.54], [-1.3, 5.83, 37.96], [-2.12, 2.8, 36.38], [0.75, 3.67, 34.8], [-1.29, 5.88, 34.8], [-2.08, 2.8, 33.25], [-1.24, 5.77, 31.54], [1.2, 4.09, 28.86], [-2.05, 2.94, 30.18], [-1.17, 5.92, 28.04], [-6.21, 7.14, 50.45], [-4.18, 4.92, 48.88], [-3.37, 7.9, 49.03], [-6.21, 7.13, 47.37], [-3.35, 8.0, 45.85], [-4.17, 4.97, 44.28], [-6.21, 7.18, 44.27], [-3.35, 8.0, 42.7], [-6.21, 7.13, 41.11], [-4.17, 4.95, 39.54], [-3.36, 7.94, 39.54], [-6.21, 7.13, 37.96], [-3.35, 8.0, 36.38], [-4.17, 4.97, 34.8], [-6.21, 7.18, 34.8], [-3.38, 7.98, 33.19], [-6.32, 7.1, 31.3], [-4.12, 5.05, 29.29], [-3.24, 7.99, 30.13], [-6.43, 5.78, 27.24]], "largest_force_eV_per_A": 0.059}, "notes_on_the_results": {"warnings": ["The slab of Na₃Sb carries a field, by which its levels are put 0.12 eV higher at the interface than in its middle. The values are less sure for that.", "In r²SCAN's narrower gaps the two crystals' bands overlap, so charge that passes between them may make the offsets too small.", "The joined cell has rearranged, moving an atom of Na in Na₃Sb by 1.9 Å, and another search could end elsewhere.", "The crystals have begun to react or mix, and the values include that. These atoms have lost at least half of their shortest bonds to their own crystal, and are bonded to the other: 1 Na of Na₃Sb (from Na to O)."]}, "run_times": ["structure search with the learned potential PET-MAD and D3 (180 atoms): 702 s on 16 vCPUs (AMD EPYC).", "r²SCAN+rVV10 potentials and edges of a bulk crystal in our DFT code, 2 runs (8 to 16 atoms): 6 to 9 s each on 16 vCPUs (AMD EPYC).", "HSE06 band edges of a bulk crystal in our DFT code, 2 runs (8 to 16 atoms): 10 to 13 s each on 16 vCPUs (AMD EPYC, Intel Xeon).", "r²SCAN+rVV10 relaxation of a slab in our DFT code, 3 runs (60 to 180 atoms): 52 to 3,100 s each on 16 vCPUs (AMD EPYC).", "r²SCAN+rVV10 single point of a slab in our DFT code, 3 runs (60 to 180 atoms): 42 to 329 s each on 16 vCPUs (AMD EPYC)."]}